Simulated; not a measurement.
{"formula": "Ca3Si9B36C", "space_group": "R3m", "property": "infrared spectrum", "method": {"name": "r²SCAN, from the harmonic vibrations at Γ and the Born charges", "program": "dft", "known_error": "In our tests of r²SCAN on 200 measured infrared and Raman lines of 41 crystals, half of the frequencies were within 1.6% and nine in ten within 7%, soft ones worst, but no intensity was compared with a measurement."}, "notes": ["By symmetry, the optical modes are 29A1 + 48E, seen in both Raman and infrared spectra; and 19A2, seen in neither.", "Only a few kinds of bond are examined in naming a mode's motion, so it may also stretch others.", "The lines are at their harmonic, transverse frequencies. Stability away from Γ wasn't calculated. Intensities are areas, averaged over directions and for a mole of the formula as it's written. A relative one has the largest as 100, and is null where symmetry forbids the line. Brackets give the direction of the field that is absorbed. Only the main shares of the kinetic energy are given.", "The remaining notes are on the crystal's structure and ground state.", "The gap in r²SCAN is typically 20 to 30% too narrow, by our tests."], "caution": "Some of these results are doubtful; see the notes after them.", "structure": {"cell": {"a": 10.146, "c": 16.558}, "sites": [["Ca", "9b", 0.1661, 0.8339, 0], ["Si", "3a", 0, 0, 0.0945], ["Si", "3a", 0, 0, 0.2364], ["Si", "3a", 0, 0, 0.7116], ["Si", "9b", 0.1325, 0.8675, 0.2728], ["Si", "9b", 0.1999, 0.8001, 0.7288], ["B", "9b", 0.0858, 0.9142, 0.5632], ["B", "9b", 0.1432, 0.8568, 0.3982], ["B", "9b", 0.1855, 0.8145, 0.6034], ["B", "9b", 0.2366, 0.7634, 0.4367], ["B", "18c", 0.0007, 0.1783, 0.8642], ["B", "18c", 0.0069, 0.2952, 0.5518], ["B", "18c", 0.0393, 0.3631, 0.4505], ["B", "18c", 0.1603, 0.4908, 0.1356], ["C", "3a", 0, 0, 0.6006]], "relaxed_in": "r²SCAN", "starting_structure": "a guess, made by putting other elements into another crystal's structure, and relaxing or resizing it with learned potentials"}, "values": {"infrared_active_lines": 77, "strongest_line_cm-1": 910, "its_intensity_km_per_mol": 937, "total_intensity_km_per_mol": 7431, "highest_polar_longitudinal_frequency_cm-1": 1060, "lines": [{"frequency_cm-1": 169, "symmetry": "E (⊥ c)", "relative_intensity": 43, "raman_active": true, "kinetic_energy": "Ca 84%"}, {"frequency_cm-1": 175, "symmetry": "A1 (∥ c)", "relative_intensity": 2, "raman_active": true, "kinetic_energy": "Ca 85%"}, {"frequency_cm-1": 184, "symmetry": "E (⊥ c)", "relative_intensity": 0, "raman_active": true, "kinetic_energy": "Ca 96%"}, {"frequency_cm-1": 192, "symmetry": "A2", "relative_intensity": null, "raman_active": false, "kinetic_energy": "Ca 89%"}, {"frequency_cm-1": 200, "symmetry": "A1 (∥ c)", "relative_intensity": 11, "raman_active": true, "kinetic_energy": "Si 56%, Ca 43%"}, {"frequency_cm-1": 213, "symmetry": "E (⊥ c)", "relative_intensity": 0, "raman_active": true, "kinetic_energy": "Si 87%"}, {"frequency_cm-1": 218, "symmetry": "E (⊥ c)", "relative_intensity": 10, "raman_active": true, "kinetic_energy": "Ca 59%, Si 40%"}, {"frequency_cm-1": 223, "symmetry": "A1 (∥ c)", "relative_intensity": 45, "raman_active": true, "kinetic_energy": "Ca 48%, Si 34%, B 17%"}, {"frequency_cm-1": 244, "symmetry": "E (⊥ c)", "relative_intensity": 98, "raman_active": true, "kinetic_energy": "Si 42%, Ca 28%, B 28%"}, {"frequency_cm-1": 288, "symmetry": "A2", "relative_intensity": null, "raman_active": false, "kinetic_energy": "B 76%, Si 19%"}, {"frequency_cm-1": 307, "symmetry": "E (⊥ c)", "relative_intensity": 0, "raman_active": true, "kinetic_energy": "B 55%, Si 41%"}, {"frequency_cm-1": 311, "symmetry": "E (⊥ c)", "relative_intensity": 0, "raman_active": true, "kinetic_energy": "Si 55%, B 45%"}, {"frequency_cm-1": 320, "symmetry": "A1 (∥ c)", "relative_intensity": 0, "raman_active": true, "kinetic_energy": "Si 74%, B 26%"}, {"frequency_cm-1": 333, "symmetry": "A1 (∥ c)", "relative_intensity": 0, "raman_active": true, "kinetic_energy": "Si 71%, B 29%"}, {"frequency_cm-1": 340, "symmetry": "A2", "relative_intensity": null, "raman_active": false, "kinetic_energy": "Si 71%, B 29%"}, {"frequency_cm-1": 355, "symmetry": "E (⊥ c)", "relative_intensity": 26, "raman_active": true, "kinetic_energy": "Si 50%, B 46%"}, {"frequency_cm-1": 368, "symmetry": "A1 (∥ c)", "relative_intensity": 3, "raman_active": true, "kinetic_energy": "Si 82%"}, {"frequency_cm-1": 369, "symmetry": "E (⊥ c)", "relative_intensity": 3, "raman_active": true, "kinetic_energy": "B 71%, Si 27%"}, {"frequency_cm-1": 378, "symmetry": "E (⊥ c)", "relative_intensity": 0, "raman_active": true, "kinetic_energy": "Si 56%, B 43%"}, {"frequency_cm-1": 384, "symmetry": "A1 (∥ c)", "relative_intensity": 4, "raman_active": true, "kinetic_energy": "Si 81%"}, {"frequency_cm-1": 384, "symmetry": "E (⊥ c)", "relative_intensity": 2, "raman_active": true, "kinetic_energy": "Si 55%, B 41%"}, {"frequency_cm-1": 402, "symmetry": "E (⊥ c)", "relative_intensity": 11, "raman_active": true, "kinetic_energy": "Si 51%, B 43%"}, {"frequency_cm-1": 421, "symmetry": "A2", "relative_intensity": null, "raman_active": false, "kinetic_energy": "B 64%, Si 32%"}, {"frequency_cm-1": 423, "symmetry": "A1 (∥ c)", "relative_intensity": 2, "raman_active": true, "kinetic_energy": "B 57%, Si 43%"}, {"frequency_cm-1": 424, "symmetry": "E (⊥ c)", "relative_intensity": 20, "raman_active": true, "kinetic_energy": "Si 77%, B 22%"}, {"frequency_cm-1": 441, "symmetry": "A2", "relative_intensity": null, "raman_active": false, "kinetic_energy": "B 64%, Si 33%"}, {"frequency_cm-1": 441, "symmetry": "E (⊥ c)", "relative_intensity": 0, "raman_active": true, "kinetic_energy": "Si 71%, B 29%"}, {"frequency_cm-1": 447, "symmetry": "A1 (∥ c)", "relative_intensity": 38, "raman_active": true, "kinetic_energy": "B 74%, Si 24%"}, {"frequency_cm-1": 452, "symmetry": "E (⊥ c)", "relative_intensity": 2, "raman_active": true, "kinetic_energy": "Si 59%, B 38%"}, {"frequency_cm-1": 464, "symmetry": "A1 (∥ c)", "relative_intensity": 0, "raman_active": true, "kinetic_energy": "Si 97%"}, {"frequency_cm-1": 474, "symmetry": "E (⊥ c)", "relative_intensity": 21, "raman_active": true, "kinetic_energy": "B 59%, Si 40%"}, {"frequency_cm-1": 501, "symmetry": "E (⊥ c)", "relative_intensity": 8, "raman_active": true, "kinetic_energy": "B 64%, Si 35%"}, {"frequency_cm-1": 513, "symmetry": "A2", "relative_intensity": null, "raman_active": false, "kinetic_energy": "B 88%"}, {"frequency_cm-1": 528, "symmetry": "A1 (∥ c)", "relative_intensity": 13, "raman_active": true, "kinetic_energy": "B 59%, Si 39%"}, {"frequency_cm-1": 531, "symmetry": "E (⊥ c)", "relative_intensity": 9, "raman_active": true, "kinetic_energy": "B 92%"}, {"frequency_cm-1": 546, "symmetry": "E (⊥ c)", "relative_intensity": 7, "raman_active": true, "kinetic_energy": "B 96%"}, {"frequency_cm-1": 548, "symmetry": "A2", "relative_intensity": null, "raman_active": false, "kinetic_energy": "B 100%"}, {"frequency_cm-1": 568, "symmetry": "A1 (∥ c)", "relative_intensity": 15, "raman_active": true, "kinetic_energy": "B 91%"}, {"frequency_cm-1": 576, "symmetry": "E (⊥ c)", "relative_intensity": 1, "raman_active": true, "kinetic_energy": "B 85%"}, {"frequency_cm-1": 585, "symmetry": "A2", "relative_intensity": null, "raman_active": false, "kinetic_energy": "B 100%"}, {"frequency_cm-1": 585, "symmetry": "A1 (∥ c)", "relative_intensity": 0, "raman_active": true, "kinetic_energy": "B 93%"}, {"frequency_cm-1": 586, "symmetry": "E (⊥ c)", "relative_intensity": 0, "raman_active": true, "kinetic_energy": "B 96%"}, {"frequency_cm-1": 602, "symmetry": "E (⊥ c)", "relative_intensity": 2, "raman_active": true, "kinetic_energy": "B 91%"}, {"frequency_cm-1": 609, "symmetry": "A2", "relative_intensity": null, "raman_active": false, "kinetic_energy": "B 100%"}, {"frequency_cm-1": 618, "symmetry": "E (⊥ c)", "relative_intensity": 0, "raman_active": true, "kinetic_energy": "B 93%"}, {"frequency_cm-1": 628, "symmetry": "E (⊥ c)", "relative_intensity": 0, "raman_active": true, "kinetic_energy": "B 97%"}, {"frequency_cm-1": 655, "symmetry": "A1 (∥ c)", "relative_intensity": 0, "raman_active": true, "kinetic_energy": "B 97%", "motion": "stretches B–B"}, {"frequency_cm-1": 656, "symmetry": "A2", "relative_intensity": null, "raman_active": false, "kinetic_energy": "B 95%"}, {"frequency_cm-1": 663, "symmetry": "A1 (∥ c)", "relative_intensity": 0, "raman_active": true, "kinetic_energy": "B 95%"}, {"frequency_cm-1": 665, "symmetry": "E (⊥ c)", "relative_intensity": 0, "raman_active": true, "kinetic_energy": "B 95%"}, {"frequency_cm-1": 677, "symmetry": "E (⊥ c)", "relative_intensity": 4, "raman_active": true, "kinetic_energy": "B 98%", "motion": "stretches B–B"}, {"frequency_cm-1": 691, "symmetry": "A2", "relative_intensity": null, "raman_active": false, "kinetic_energy": "B 92%"}, {"frequency_cm-1": 697, "symmetry": "E (⊥ c)", "relative_intensity": 0, "raman_active": true, "kinetic_energy": "B 96%"}, {"frequency_cm-1": 698, "symmetry": "A1 (∥ c)", "relative_intensity": 0, "raman_active": true, "kinetic_energy": "B 99%", "motion": "stretches B–B"}, {"frequency_cm-1": 706, "symmetry": "E (⊥ c)", "relative_intensity": 1, "raman_active": true, "kinetic_energy": "B 99%", "motion": "stretches B–B"}, {"frequency_cm-1": 708, "symmetry": "E (⊥ c)", "relative_intensity": 3, "raman_active": true, "kinetic_energy": "B 100%", "motion": "stretches B–B"}, {"frequency_cm-1": 709, "symmetry": "A1 (∥ c)", "relative_intensity": 0, "raman_active": true, "kinetic_energy": "B 97%", "motion": "stretches B–B"}, {"frequency_cm-1": 723, "symmetry": "A2", "relative_intensity": null, "raman_active": false, "kinetic_energy": "B 100%", "motion": "stretches B–B"}, {"frequency_cm-1": 728, "symmetry": "E (⊥ c)", "relative_intensity": 0, "raman_active": true, "kinetic_energy": "B 96%", "motion": "stretches B–B"}, {"frequency_cm-1": 732, "symmetry": "A2", "relative_intensity": null, "raman_active": false, "kinetic_energy": "B 99%"}, {"frequency_cm-1": 744, "symmetry": "A1 (∥ c)", "relative_intensity": 0, "raman_active": true, "kinetic_energy": "B 99%", "motion": "stretches B–B"}, {"frequency_cm-1": 744, "symmetry": "E (⊥ c)", "relative_intensity": 0, "raman_active": true, "kinetic_energy": "B 88%", "motion": "stretches B–B"}, {"frequency_cm-1": 750, "symmetry": "E (⊥ c)", "relative_intensity": 1, "raman_active": true, "kinetic_energy": "B 97%", "motion": "stretches B–B"}, {"frequency_cm-1": 755, "symmetry": "A2", "relative_intensity": null, "raman_active": false, "kinetic_energy": "B 99%"}, {"frequency_cm-1": 756, "symmetry": "A1 (∥ c)", "relative_intensity": 0, "raman_active": true, "kinetic_energy": "B 99%", "motion": "stretches B–B"}, {"frequency_cm-1": 761, "symmetry": "E (⊥ c)", "relative_intensity": 5, "raman_active": true, "kinetic_energy": "B 98%", "motion": "stretches B–B"}, {"frequency_cm-1": 769, "symmetry": "E (⊥ c)", "relative_intensity": 7, "raman_active": true, "kinetic_energy": "B 99%", "motion": "stretches B–B"}, {"frequency_cm-1": 776, "symmetry": "A1 (∥ c)", "relative_intensity": 0, "raman_active": true, "kinetic_energy": "B 99%", "motion": "stretches B–B"}, {"frequency_cm-1": 781, "symmetry": "E (⊥ c)", "relative_intensity": 18, "raman_active": true, "kinetic_energy": "B 99%", "motion": "stretches B–B"}, {"frequency_cm-1": 794, "symmetry": "A2", "relative_intensity": null, "raman_active": false, "kinetic_energy": "B 100%", "motion": "stretches B–B"}, {"frequency_cm-1": 799, "symmetry": "A2", "relative_intensity": null, "raman_active": false, "kinetic_energy": "B 100%", "motion": "stretches B–B"}, {"frequency_cm-1": 816, "symmetry": "E (⊥ c)", "relative_intensity": 3, "raman_active": true, "kinetic_energy": "B 99%", "motion": "stretches B–B"}, {"frequency_cm-1": 820, "symmetry": "E (⊥ c)", "relative_intensity": 10, "raman_active": true, "kinetic_energy": "B 94%", "motion": "stretches B–B"}, {"frequency_cm-1": 840, "symmetry": "A1 (∥ c)", "relative_intensity": 6, "raman_active": true, "kinetic_energy": "B 98%"}, {"frequency_cm-1": 845, "symmetry": "E (⊥ c)", "relative_intensity": 18, "raman_active": true, "kinetic_energy": "B 97%", "motion": "stretches B–B"}, {"frequency_cm-1": 853, "symmetry": "E (⊥ c)", "relative_intensity": 15, "raman_active": true, "kinetic_energy": "B 98%", "motion": "stretches B–B"}, {"frequency_cm-1": 854, "symmetry": "A2", "relative_intensity": null, "raman_active": false, "kinetic_energy": "B 100%", "motion": "stretches B–B"}, {"frequency_cm-1": 860, "symmetry": "A1 (∥ c)", "relative_intensity": 0, "raman_active": true, "kinetic_energy": "B 82%", "motion": "stretches B–B"}, {"frequency_cm-1": 872, "symmetry": "A1 (∥ c)", "relative_intensity": 16, "raman_active": true, "kinetic_energy": "B 82%", "motion": "stretches B–B"}, {"frequency_cm-1": 872, "symmetry": "E (⊥ c)", "relative_intensity": 9, "raman_active": true, "kinetic_energy": "B 98%", "motion": "stretches B–B"}, {"frequency_cm-1": 879, "symmetry": "A2", "relative_intensity": null, "raman_active": false, "kinetic_energy": "B 98%", "motion": "stretches B–B"}, {"frequency_cm-1": 882, "symmetry": "A1 (∥ c)", "relative_intensity": 19, "raman_active": true, "kinetic_energy": "B 96%", "motion": "stretches B–B"}, {"frequency_cm-1": 889, "symmetry": "E (⊥ c)", "relative_intensity": 0, "raman_active": true, "kinetic_energy": "B 97%", "motion": "stretches B–B"}, {"frequency_cm-1": 898, "symmetry": "E (⊥ c)", "relative_intensity": 0, "raman_active": true, "kinetic_energy": "B 97%", "motion": "stretches B–B"}, {"frequency_cm-1": 898, "symmetry": "A1 (∥ c)", "relative_intensity": 0, "raman_active": true, "kinetic_energy": "B 97%", "motion": "stretches B–B"}, {"frequency_cm-1": 902, "symmetry": "E (⊥ c)", "relative_intensity": 0, "raman_active": true, "kinetic_energy": "B 98%", "motion": "stretches B–B"}, {"frequency_cm-1": 910, "symmetry": "E (⊥ c)", "relative_intensity": 100, "raman_active": true, "kinetic_energy": "B 98%", "motion": "stretches B–B"}, {"frequency_cm-1": 916, "symmetry": "A2", "relative_intensity": null, "raman_active": false, "kinetic_energy": "B 96%", "motion": "stretches B–B"}, {"frequency_cm-1": 949, "symmetry": "E (⊥ c)", "relative_intensity": 7, "raman_active": true, "kinetic_energy": "B 98%", "motion": "stretches B–B"}, {"frequency_cm-1": 953, "symmetry": "A1 (∥ c)", "relative_intensity": 3, "raman_active": true, "kinetic_energy": "B 99%", "motion": "stretches B–B"}, {"frequency_cm-1": 972, "symmetry": "E (⊥ c)", "relative_intensity": 98, "raman_active": true, "kinetic_energy": "B 67%, C 33%", "motion": "stretches B–C and B–B"}, {"frequency_cm-1": 994, "symmetry": "E (⊥ c)", "relative_intensity": 10, "raman_active": true, "kinetic_energy": "B 93%", "motion": "stretches B–B"}, {"frequency_cm-1": 999, "symmetry": "A1 (∥ c)", "relative_intensity": 4, "raman_active": true, "kinetic_energy": "B 88%", "motion": "stretches B–B"}, {"frequency_cm-1": 1025, "symmetry": "A1 (∥ c)", "relative_intensity": 30, "raman_active": true, "kinetic_energy": "B 56%, C 36%"}, {"frequency_cm-1": 1058, "symmetry": "E (⊥ c)", "relative_intensity": 0, "raman_active": true, "kinetic_energy": "B 100%", "motion": "stretches B–B"}, {"frequency_cm-1": 1060, "symmetry": "A1 (∥ c)", "relative_intensity": 2, "raman_active": true, "kinetic_energy": "B 94%", "motion": "stretches B–B"}]}, "ground_state": {"method": "r²SCAN", "program": "dft", "energy_above_hull_meV_per_atom": 0, "magnetic_order": "none"}, "notes_on_the_results": {"notes": ["The second strongest line, at 972 cm⁻¹, is 98% as strong as the strongest, so a small error could make them change places.", "The Born charges, as means over directions and each element's atoms, are 2.83 for Ca, 0.48 for Si, −0.31 for B and −1.82 for C. A line's dipole needn't follow from the mean Born charges, since their principal values run from −0.41 to 2.32 for Si and from −1.04 to 1.41 for B."]}, "run_times": {"this_property": ["r²SCAN DFPT Γ-point phonons, permittivity and Born charges with their ground state (49 atoms, 50 k-points, further k-points of its own for the field's response): 4.0 min on 16 vCPUs (Intel Xeon)."]}}